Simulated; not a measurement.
{"subject": "Diffusion of Mo's own atoms along the Σ5 (310)[001] symmetric tilt boundary of Mo (bcc)", "series": ["Solutes and the host's own atoms diffusing along the Σ5 (310)[001] symmetric tilt boundary of Mo (bcc), in which the moving element changes", "Diffusion of the host's own atoms along grain boundaries of Mo (bcc), in which the boundary changes", "Diffusion of the host's own atoms along the Σ5 (310)[001] symmetric tilt boundary of metals, in which the host changes"], "method": "Plane-wave PAW r²SCAN, at a cutoff of 450 eV, with no spin–orbit coupling, zero-point energy, tunnelling or entropy. The periodic cell has 130 sites and one defect, 9.3 Å from its images. Its size is fixed, as are the atoms at its second boundary, 13.2 Å away. The perfect crystal's cell has 128 sites, and meshes that are about as dense. A learned potential proposed the defect's forms and the hops between them, some of several atoms at once, within about 4.5 Å of the boundary. An optimiser of ours then relaxed on r²SCAN's forces the forms that might be lowest, and the forms and saddles of the lowest routes, aiming at 0.03 eV/Å, on 5 k-points and with a Gaussian smearing of 0.25 eV. Those runs had no spin. Each relaxed hop was traced from end to end, in steps that move no atom by more than about 1 Å, so a short one may have no points but its ends and its top. No frequencies were calculated. Each energy is a single point on 26 k-points, with a search for lower electronic states, extrapolated from a smearing of 0.15 eV. There the program solves a few k-points and interpolates to the rest, and the search's trials take a coarser mesh. The other methods are such single points on r²SCAN's deciding structures, on 26 k-points, scaled to their own volume of Mo: PBEsol (300 eV, lengths × 0.9932) and RPBE (300 eV, lengths × 1.008). Lengths, charges and moments are r²SCAN's. A route is a chain of hops that carries the defect on without end, at least partly along the named direction, and its migration barrier is its highest point over that defect's lowest form. An activation energy adds the cost of forming that defect, with the host's atoms taken from or given to the perfect crystal.", "known_errors": "In random cases without a gap, a second search, twice as hard and on another potential, changed the easiest direction's value by 0.03 eV on average (2% of the mean value), and by over 0.1 eV in 4 of 32, and the other direction's by 0.02 eV on average (1% of the mean value), and by over 0.1 eV in 3 of 32. In tests, mostly of metals' grain boundaries, a new search in a cell of about twice the area changed the easiest direction's value by 0.15 eV on average (8% of the mean value), and by over 0.1 eV in 7 of 12, and the other direction's by 0.13 eV on average (6% of the mean value), and by over 0.1 eV in 3 of 11. One ordered boundary or interface at 0 K isn't a real one, which is more disordered and has many routes.", "lab_check": "This sort missed its lab check, of activation energies in metals. Differences between guests in one metal were off by 0.41 eV, or 148% of their measured size. Differences between metals' self-diffusion were off by 0.50 eV, or 54% of their measured size. Most guests' measurements are of the triple product, which includes segregation, and were compared with the route's top over the guest in the perfect crystal. The median of three of our higher-energy boundaries stood for a polycrystal. Each was taken in its easiest direction, though a real polycrystal needs the harder ones too.", "clean_boundary": {"method": "r²SCAN", "crystal": "bcc", "sigma": 5, "disorientation_deg": 36.87, "energy_J_m2": 1.835, "excess_volume_A": 0.24, "work_of_separation_J_m2": 4.91, "roomiest_hole_radius_A": 2.19, "roomiest_hole_radius_in_the_bulk_A": 1.76, "repeat_in_coincidence_cells": 1, "found_by": "A search of 1,734 trials on interatomic potentials, ranked by the learned PET-MAD, varied the grains' slide, the boundary's number of atoms and its repeat, at the crystal's composition. r²SCAN relaxed the lowest candidates, and this is the lowest of those that ended soundly, or the simplest that ties with it."}, "in_the_perfect_crystal": [{"defect": "the Mo vacancy", "searched": {"PET-MAD": {"starts": 5, "forms": 1, "paths": 2}, "r²SCAN": {"forms": 1, "paths": 1}}, "forms": [{"form": "A", "emptiest_Mo_site_before_it_was_emptied": {"neighbours_A": {"Mo": [2.73, 2.73, 2.73, 2.73, 2.73, 2.73, 2.73, 2.73, 3.15, 3.15, 3.15, 3.15, 3.15, 3.15]}, "next_atom_beyond_those_A": 4.46, "Voronoi_volume_A3": 15.6}, "nearest_atom_to_that_site_now_A": 2.71, "over_the_lowest_form_eV": {"r²SCAN": 0.0}}], "formation_energy_eV": {"r²SCAN": 3.06, "PBEsol": 2.98, "RPBE": 2.76}, "main_hops": [{"hop": 1, "between_forms": ["A", "A"], "atoms_that_move_A": [["Mo", 2.7]], "Mo_at_the_top": {"neighbours_A": {"Mo": [2.65, 2.65, 2.66, 2.68, 2.68, 2.69]}, "next_atom_beyond_those_A": 3.27, "Voronoi_volume_A3": 19.3, "Bader_charge_e": 0.13}, "top_over_its_two_ends_eV": {"r²SCAN": [1.35, 1.35]}, "top_over_the_lowest_form_eV": {"r²SCAN": 1.35}}], "lowest_route_in_any_direction": {"hops_in_a_repeat": 1, "repeat_A": 2.74, "highest_hop": 1, "migration_barrier_eV": {"r²SCAN": 1.35, "PBEsol": 1.24, "RPBE": 1.19}}}, {"defect": "the Mo interstitial", "searched": {"PET-MAD": {"starts": 39, "forms": 3, "paths": 282}, "r²SCAN": {"forms": 3, "paths": 6, "further_tops_looked_at": 29}}, "forms": [{"form": "A", "Mo_atom_farthest_off_a_site": {"neighbours_A": {"Mo": [2.22, 2.28, 2.49, 2.63, 2.63, 2.77, 2.78]}, "next_atom_beyond_those_A": 3.04, "Voronoi_volume_A3": 13.9, "from_the_nearest_Mo_site_A": 1.11, "Bader_charge_e": -0.23}, "host_atoms_well_off_their_sites": 2, "over_the_lowest_form_eV": {"r²SCAN": 0.0}}, {"form": "B", "Mo_atom_farthest_off_a_site": {"neighbours_A": {"Mo": [2.22, 2.28, 2.49, 2.63, 2.63, 2.77, 2.77]}, "next_atom_beyond_those_A": 3.03, "Voronoi_volume_A3": 13.9, "from_the_nearest_Mo_site_A": 1.11, "Bader_charge_e": -0.23}, "host_atoms_well_off_their_sites": 2, "over_the_lowest_form_eV": {"r²SCAN": 0.0}}], "formation_energy_eV": {"r²SCAN": 7.97, "PBEsol": 7.82, "RPBE": 7.41}, "main_hops": [{"hop": 1, "between_forms": ["A", "B"], "atoms_that_move_A": [["Mo", 0.72]], "Mo_at_the_top": {"neighbours_A": {"Mo": [2.25, 2.25, 2.54, 2.54, 2.7, 2.7, 2.85, 2.86]}, "next_atom_beyond_those_A": 3.25, "Voronoi_volume_A3": 13.9, "Bader_charge_e": -0.26}, "top_over_its_two_ends_eV": {"r²SCAN": [0.07, 0.07]}, "top_over_the_lowest_form_eV": {"r²SCAN": 0.07}}], "lowest_route_in_any_direction": {"hops_in_a_repeat": 2, "repeat_A": 5.46, "highest_hop": 1, "migration_barrier_eV": {"r²SCAN": 0.07, "PBEsol": 0.05, "RPBE": 0.06}}}], "at_the_boundary": [{"defect": "the Mo vacancy", "searched": {"PET-MAD": {"starts": 25, "forms": 7, "paths": 72}, "r²SCAN": {"forms": 7, "paths": 5}}, "forms": [{"form": "A", "emptiest_Mo_site_before_it_was_emptied": {"height_A": 1.19, "neighbours_A": {"Mo": [2.53, 2.63, 2.63, 2.64, 2.73, 2.77, 3.09, 3.09, 3.12, 3.15, 3.15, 3.2, 3.32]}, "next_atom_beyond_those_A": 3.95, "Voronoi_volume_A3": 16.4}, "nearest_atom_to_that_site_now_A": 2.22, "over_the_lowest_form_eV": {"r²SCAN": 0.0}}, {"form": "B", "emptiest_Mo_site_before_it_was_emptied": {"height_A": 2.11, "neighbours_A": {"Mo": [2.63, 2.64, 2.7, 2.72, 2.73, 2.74, 2.77, 2.99, 3.12, 3.15, 3.15, 3.15, 3.17]}, "next_atom_beyond_those_A": 3.95, "Voronoi_volume_A3": 16.0}, "nearest_atom_to_that_site_now_A": 1.52, "host_atoms_well_off_their_sites": 1, "over_the_lowest_form_eV": {"r²SCAN": 0.4}}, {"form": "C", "emptiest_Mo_site_before_it_was_emptied": {"height_A": 0.0, "neighbours_A": {"Mo": [2.63, 2.63, 2.63, 2.63, 2.99, 2.99, 3.09, 3.09, 3.15, 3.15, 3.2, 3.2, 3.29, 3.29]}, "next_atom_beyond_those_A": 4.19, "Voronoi_volume_A3": 17.3}, "nearest_atom_to_that_site_now_A": 2.42, "over_the_lowest_form_eV": {"r²SCAN": 0.43}}, {"form": "D", "emptiest_Mo_site_before_it_was_emptied": {"height_A": 2.11, "neighbours_A": {"Mo": [2.63, 2.64, 2.7, 2.72, 2.73, 2.74, 2.77, 2.99, 3.12, 3.15, 3.15, 3.15, 3.17]}, "next_atom_beyond_those_A": 3.95, "Voronoi_volume_A3": 16.0}, "nearest_atom_to_that_site_now_A": 2.42, "over_the_lowest_form_eV": {"r²SCAN": 0.52}}, {"form": "E", "emptiest_Mo_site_before_it_was_emptied": {"height_A": 3.11, "neighbours_A": {"Mo": [2.63, 2.7, 2.72, 2.72, 2.73, 2.73, 2.74, 2.75, 3.14, 3.15, 3.15, 3.15, 3.17, 3.29]}, "next_atom_beyond_those_A": 4.32, "Voronoi_volume_A3": 15.6}, "nearest_atom_to_that_site_now_A": 2.53, "over_the_lowest_form_eV": {"r²SCAN": 0.95}}, {"form": "F", "emptiest_Mo_site_before_it_was_emptied": {"height_A": 1.19, "neighbours_A": {"Mo": [2.53, 2.63, 2.63, 2.64, 2.73, 2.77, 3.09, 3.09, 3.12, 3.15, 3.15, 3.2, 3.32]}, "next_atom_beyond_those_A": 3.95, "Voronoi_volume_A3": 16.4}, "nearest_atom_to_that_site_now_A": 1.49, "host_atoms_well_off_their_sites": 1, "over_the_lowest_form_eV": {"r²SCAN": 0.98}}, {"form": "G", "emptiest_Mo_site_before_it_was_emptied": {"height_A": 4.12, "neighbours_A": {"Mo": [2.72, 2.72, 2.72, 2.72, 2.73, 2.74, 2.74, 2.75, 3.09, 3.14, 3.15, 3.15, 3.15, 3.15]}, "next_atom_beyond_those_A": 4.34, "Voronoi_volume_A3": 15.6}, "nearest_atom_to_that_site_now_A": 2.7, "over_the_lowest_form_eV": {"r²SCAN": 1.11}}], "formation_energy_eV": {"r²SCAN": 2.01, "PBEsol": 2.02, "RPBE": 1.85}, "main_hops": [{"hop": 1, "between_forms": ["A", "A"], "atoms_that_move_A": [["Mo", 1.92]], "Mo_at_the_top": {"height_A": 0.0, "neighbours_A": {"Mo": [2.57, 2.58]}, "next_atom_beyond_those_A": 2.97, "Voronoi_volume_A3": 21.1, "Bader_charge_e": 0.27}, "top_over_its_two_ends_eV": {"r²SCAN": [0.43, 0.43]}, "top_over_the_lowest_form_eV": {"r²SCAN": 0.43}}, {"hop": 2, "between_forms": ["A", "B"], "atoms_that_move_A": [["Mo", 1.36]], "Mo_at_the_top": {"height_A": 1.41, "neighbours_A": {"Mo": [2.6, 2.6, 2.74, 2.94, 2.95, 2.96, 3.19, 3.2]}, "next_atom_beyond_those_A": 3.25, "Voronoi_volume_A3": 19.4, "Bader_charge_e": 0.14}, "top_over_its_two_ends_eV": {"r²SCAN": [0.53, 0.13]}, "top_over_the_lowest_form_eV": {"r²SCAN": 0.53}}, {"hop": 3, "between_forms": ["B", "D"], "atoms_that_move_A": [["Mo", 1.01]], "Mo_at_the_top": {"height_A": 1.14, "neighbours_A": {"Mo": [2.56, 2.71, 2.72, 2.8, 2.88, 2.89, 3.02, 3.12, 3.13]}, "next_atom_beyond_those_A": 3.44, "Voronoi_volume_A3": 19.4, "Bader_charge_e": 0.11}, "top_over_its_two_ends_eV": {"r²SCAN": [0.17, 0.04]}, "top_over_the_lowest_form_eV": {"r²SCAN": 0.57}}, {"hop": 4, "between_forms": ["D", "C"], "atoms_that_move_A": [["Mo", 2.4]], "Mo_at_the_top": {"height_A": 1.06, "neighbours_A": {"Mo": [2.56, 2.67, 2.78, 2.79, 2.98, 3.08, 3.09]}, "next_atom_beyond_those_A": 3.3, "Voronoi_volume_A3": 20.6, "Bader_charge_e": 0.14}, "top_over_its_two_ends_eV": {"r²SCAN": [0.73, 0.82]}, "top_over_the_lowest_form_eV": {"r²SCAN": 1.25}}, {"hop": 5, "between_forms": ["A", "C"], "atoms_that_move_A": [["Mo", 2.29]], "Mo_at_the_top": {"height_A": 0.61, "neighbours_A": {"Mo": [2.47, 2.6, 2.64, 2.69, 2.93, 2.96]}, "next_atom_beyond_those_A": 3.25, "Voronoi_volume_A3": 20.2, "Bader_charge_e": 0.14}, "top_over_its_two_ends_eV": {"r²SCAN": [1.36, 0.93]}, "top_over_the_lowest_form_eV": {"r²SCAN": 1.36}}], "lowest_route_along_[001]": {"hops_in_a_repeat": 7, "repeat_A": {"[001]": 6.3, "[1-30]": 0.0}, "highest_hop": 4, "migration_barrier_eV": {"r²SCAN": 1.25, "PBEsol": 1.18, "RPBE": 1.13}}, "lowest_route_along_[1-30]": {"hops_in_a_repeat": 4, "repeat_A": {"[001]": 1.58, "[1-30]": 4.98}, "highest_hop": 5, "migration_barrier_eV": {"r²SCAN": 1.36, "PBEsol": 1.35, "RPBE": 1.26}}}, {"defect": "the Mo interstitial", "searched": {"PET-MAD": {"starts": 99, "forms": 9, "paths": 156}, "r²SCAN": {"forms": 8, "paths": 13, "further_tops_looked_at": 5}}, "forms": [{"form": "A", "Mo_atom_farthest_off_a_site": {"height_A": 0.0, "neighbours_A": {"Mo": [2.44, 2.44, 2.51, 2.51, 2.81, 2.82, 2.88, 2.88]}, "next_atom_beyond_those_A": 3.44, "Voronoi_volume_A3": 15.7, "from_the_nearest_Mo_site_A": 1.64, "Bader_charge_e": -0.02}, "host_atoms_well_off_their_sites": 3, "over_the_lowest_form_eV": {"r²SCAN": 0.0}}, {"form": "B", "Mo_atom_farthest_off_a_site": {"height_A": 0.25, "neighbours_A": {"Mo": [2.42, 2.46, 2.5, 2.61, 2.7, 2.73, 2.92]}, "next_atom_beyond_those_A": 3.07, "Voronoi_volume_A3": 15.4, "from_the_nearest_Mo_site_A": 1.26, "Bader_charge_e": -0.07}, "host_atoms_well_off_their_sites": 2, "over_the_lowest_form_eV": {"r²SCAN": 0.08}}, {"form": "C", "Mo_atom_farthest_off_a_site": {"height_A": 0.97, "neighbours_A": {"Mo": [2.45, 2.46, 2.49, 2.52, 2.63, 2.74, 2.94]}, "next_atom_beyond_those_A": 3.27, "Voronoi_volume_A3": 15.7, "from_the_nearest_Mo_site_A": 1.34, "Bader_charge_e": -0.09}, "host_atoms_well_off_their_sites": 2, "over_the_lowest_form_eV": {"r²SCAN": 0.54}}, {"form": "D", "Mo_atom_farthest_off_a_site": {"height_A": 0.97, "neighbours_A": {"Mo": [2.45, 2.46, 2.49, 2.52, 2.62, 2.73, 2.95]}, "next_atom_beyond_those_A": 3.27, "Voronoi_volume_A3": 15.7, "from_the_nearest_Mo_site_A": 1.35, "Bader_charge_e": -0.09}, "host_atoms_well_off_their_sites": 2, "over_the_lowest_form_eV": {"r²SCAN": 0.54}}, {"form": "E", "Mo_atom_farthest_off_a_site": {"height_A": 0.2, "neighbours_A": {"Mo": [2.34, 2.39, 2.49, 2.55, 2.59, 2.73, 2.77, 2.78, 2.87]}, "next_atom_beyond_those_A": 3.32, "Voronoi_volume_A3": 13.8, "from_the_nearest_Mo_site_A": 1.69, "Bader_charge_e": -0.33}, "host_atoms_well_off_their_sites": 1, "over_the_lowest_form_eV": {"r²SCAN": 0.62}}, {"form": "F", "Mo_atom_farthest_off_a_site": {"height_A": 0.21, "neighbours_A": {"Mo": [2.34, 2.39, 2.49, 2.55, 2.59, 2.73, 2.77, 2.78, 2.87]}, "next_atom_beyond_those_A": 3.32, "Voronoi_volume_A3": 13.8, "from_the_nearest_Mo_site_A": 1.69, "Bader_charge_e": -0.33}, "host_atoms_well_off_their_sites": 1, "over_the_lowest_form_eV": {"r²SCAN": 0.62}}, {"form": "G", "Mo_atom_farthest_off_a_site": {"height_A": 1.32, "neighbours_A": {"Mo": [2.5, 2.51, 2.53, 2.61, 2.78, 2.79, 2.89, 2.89, 3.07, 3.08]}, "next_atom_beyond_those_A": 3.32, "Voronoi_volume_A3": 15.9, "from_the_nearest_Mo_site_A": 1.42, "Bader_charge_e": -0.02}, "host_atoms_well_off_their_sites": 4, "over_the_lowest_form_eV": {"r²SCAN": 1.45}}], "formation_energy_eV": {"r²SCAN": 2.13, "PBEsol": 1.99, "RPBE": 1.96}, "main_hops": [{"hop": 1, "between_forms": ["B", "A"], "atoms_that_move_A": [["Mo", 0.55]], "Mo_at_the_top": {"height_A": 0.29, "neighbours_A": {"Mo": [2.42, 2.46, 2.51, 2.61, 2.7, 2.76, 2.89, 3.0]}, "next_atom_beyond_those_A": 3.17, "Voronoi_volume_A3": 15.3, "Bader_charge_e": -0.09}, "top": "Its higher end, as no barrier was found between the two.", "top_over_its_two_ends_eV": {"r²SCAN": [0.0, 0.08]}, "top_over_the_lowest_form_eV": {"r²SCAN": 0.08}}, {"hop": 2, "between_forms": ["B", "F"], "atoms_that_move_A": [["Mo", 2.46], ["Mo", 1.45], ["Mo", 1.15]], "Mo_at_the_top": {"height_A": 1.04, "neighbours_A": {"Mo": [2.47, 2.52, 2.52, 2.54, 2.55, 2.59, 2.73]}, "next_atom_beyond_those_A": 3.12, "Voronoi_volume_A3": 15.0, "Bader_charge_e": -0.2}, "top_over_its_two_ends_eV": {"r²SCAN": [0.69, 0.15]}, "top_over_the_lowest_form_eV": {"r²SCAN": 0.77}}, {"hop": 3, "between_forms": ["B", "E"], "atoms_that_move_A": [["Mo", 1.99], ["Mo", 1.17]], "Mo_at_the_top": {"height_A": 0.14, "neighbours_A": {"Mo": [2.42, 2.42, 2.53, 2.56, 2.57, 2.57, 2.67, 2.82]}, "next_atom_beyond_those_A": 3.31, "Voronoi_volume_A3": 14.2, "Bader_charge_e": -0.29}, "top_over_its_two_ends_eV": {"r²SCAN": [0.97, 0.43]}, "top_over_the_lowest_form_eV": {"r²SCAN": 1.05}}], "lowest_route_along_[001]": {"hops_in_a_repeat": 2, "repeat_A": {"[001]": 3.15, "[1-30]": 0.0}, "highest_hop": 1, "migration_barrier_eV": {"r²SCAN": 0.08, "PBEsol": 0.1, "RPBE": 0.09}}, "lowest_route_along_[1-30]": {"hops_in_a_repeat": 3, "repeat_A": {"[001]": 4.73, "[1-30]": 4.98}, "highest_hop": 3, "migration_barrier_eV": {"r²SCAN": 1.05, "PBEsol": 1.04, "RPBE": 0.95}}}], "result": {"in the perfect crystal": {"carried_in_r²SCAN_by": "the Mo vacancy", "activation_energy_eV": {"r²SCAN": 4.42, "PBEsol": 4.22, "RPBE": 3.95}}, "along [001]": {"carried_in_r²SCAN_by": "the Mo interstitial", "activation_energy_eV": {"r²SCAN": 2.21, "PBEsol": 2.08, "RPBE": 2.05}}, "along [1-30]": {"carried_in_r²SCAN_by": "the Mo interstitial", "activation_energy_eV": {"r²SCAN": 3.18, "PBEsol": 3.03, "RPBE": 2.9}}, "easiest_direction_less_the_perfect_crystal_eV": {"r²SCAN": -2.21, "PBEsol": -2.14, "RPBE": -1.9}, "agreement": "The methods agree on the sign. In r²SCAN, PBEsol and RPBE the activation energy is lower along the boundary. They span 0.31 eV, or 14% of the largest.", "log10_rates": {"about": "The common logarithm of (kT/h) exp(−E/kT), per second, with that activation energy as E. The prefactor is assumed, and entropies and correlation are left out, so it may be off by a few powers of ten.", "at_100_C": {"easiest direction": {"r²SCAN": -17.0, "PBEsol": -15.2, "RPBE": -14.8, "spread": 2.2}, "perfect crystal": {"r²SCAN": -46.8, "PBEsol": -44.1, "RPBE": -40.5, "spread": 6.3}}, "at_400_C": {"easiest direction": {"r²SCAN": -3.4, "PBEsol": -2.4, "RPBE": -2.2, "spread": 1.2}, "perfect crystal": {"r²SCAN": -19.9, "PBEsol": -18.4, "RPBE": -16.4, "spread": 3.5}}}}, "structures": {"of": "the Mo interstitial, at the boundary, relaxed in r²SCAN", "cell_A": [[7.8769, 4.9818, 0.0], [-7.8769, 4.9818, 0.0], [0.0, 0.0, 26.3914]], "boundary_at_z_A": 13.2, "symbols": "Mo Mo Mo Mo Mo Mo Mo Mo Mo Mo Mo Mo Mo Mo Mo Mo Mo Mo Mo Mo Mo Mo Mo Mo Mo Mo Mo Mo Mo Mo Mo Mo Mo Mo Mo Mo Mo Mo Mo Mo Mo Mo Mo Mo Mo Mo Mo Mo Mo Mo Mo Mo Mo Mo Mo Mo Mo Mo Mo Mo Mo Mo Mo Mo Mo Mo Mo Mo Mo Mo Mo Mo Mo Mo Mo Mo Mo Mo Mo Mo Mo Mo Mo Mo Mo Mo Mo Mo Mo Mo Mo Mo Mo Mo Mo Mo Mo Mo Mo Mo Mo Mo Mo Mo Mo Mo Mo Mo Mo Mo Mo Mo Mo Mo Mo Mo Mo Mo Mo Mo Mo Mo Mo Mo Mo Mo Mo Mo Mo Mo Mo", "lowest_form_A": [[-3.15, 9.43, 0.0], [-3.57, 6.48, 1.19], [-2.73, 6.48, 25.2], [0.0, 9.43, 0.0], [-0.42, 6.48, 1.19], [0.42, 6.48, 25.2], [1.58, 4.44, 0.0], [1.15, 1.5, 1.19], [2.0, 1.5, 25.2], [3.15, 9.43, 0.0], [2.73, 6.48, 1.19], [3.57, 6.48, 25.2], [6.3, 9.43, 0.0], [5.88, 6.48, 1.19], [6.72, 6.48, 25.2], [-1.92, 8.48, 2.1], [-1.96, 5.47, 3.09], [-3.55, 7.48, 4.1], [-1.99, 9.46, 5.07], [-2.01, 6.47, 6.06], [-3.61, 8.48, 7.07], [-3.62, 5.49, 8.05], [-2.08, 7.48, 9.03], [-0.49, 9.49, 10.05], [-3.64, 6.49, 11.03], [-2.19, 8.54, 12.01], [-1.85, 5.55, 13.1], [-0.93, 8.35, 14.34], [-2.71, 6.46, 15.36], [-2.6, 9.44, 16.36], [-1.09, 7.47, 17.36], [-2.69, 5.48, 18.34], [-2.7, 8.47, 19.33], [-1.14, 6.48, 20.33], [-1.16, 9.46, 21.33], [-2.75, 7.48, 22.3], [-4.34, 5.47, 23.3], [-1.23, 8.48, 24.3], [1.23, 8.48, 2.1], [1.19, 5.47, 3.09], [-0.4, 7.48, 4.09], [1.16, 9.47, 5.07], [1.14, 6.47, 6.05], [-0.46, 8.48, 7.05], [-0.48, 5.48, 8.03], [1.07, 7.49, 8.98], [2.69, 9.48, 10.02], [-0.58, 6.54, 10.9], [1.14, 8.48, 11.96], [0.75, 5.78, 12.88], [2.12, 8.39, 14.39], [0.51, 6.41, 15.39], [0.5, 9.46, 16.34], [2.05, 7.48, 17.4], [0.47, 5.47, 18.34], [0.45, 8.47, 19.33], [2.0, 6.47, 20.34], [1.99, 9.47, 21.32], [0.4, 7.48, 22.3], [-1.19, 5.47, 23.3], [1.92, 8.48, 24.3], [2.8, 3.5, 2.1], [2.77, 0.49, 3.09], [1.18, 2.5, 4.09], [2.74, 4.48, 5.06], [2.72, 1.49, 6.06], [1.12, 3.48, 7.06], [1.11, 0.5, 8.06], [2.66, 2.49, 9.04], [4.18, 4.47, 10.06], [1.13, 1.48, 11.03], [2.47, 3.51, 12.06], [3.15, 0.54, 13.2], [3.84, 3.51, 14.34], [2.07, 1.51, 15.36], [2.12, 4.48, 16.33], [3.64, 2.49, 17.35], [2.04, 0.51, 18.34], [2.03, 3.5, 19.33], [3.58, 1.49, 20.33], [3.57, 4.48, 21.33], [1.97, 2.5, 22.3], [0.38, 0.49, 23.3], [3.5, 3.49, 24.3], [4.38, 8.48, 2.1], [4.34, 5.47, 3.09], [2.75, 7.48, 4.09], [4.31, 9.47, 5.07], [4.3, 6.47, 6.05], [2.7, 8.48, 7.05], [2.68, 5.46, 8.0], [4.25, 7.48, 9.0], [5.8, 9.45, 10.06], [3.16, 5.99, 13.19], [4.19, 8.39, 12.0], [5.56, 5.78, 13.52], [5.17, 8.48, 14.44], [3.73, 6.46, 15.59], [3.61, 9.48, 16.37], [5.23, 7.49, 17.41], [3.62, 5.46, 18.39], [3.6, 8.48, 19.34], [5.16, 6.47, 20.34], [5.14, 9.47, 21.32], [3.55, 7.48, 22.3], [1.96, 5.47, 23.3], [5.07, 8.48, 24.3], [7.53, 8.48, 2.1], [7.5, 5.47, 3.09], [5.9, 7.48, 4.09], [7.46, 9.46, 5.07], [7.44, 6.48, 6.06], [5.85, 8.46, 7.07], [5.84, 5.47, 8.05], [7.4, 7.47, 9.04], [8.9, 9.44, 10.03], [5.79, 6.41, 11.01], [7.24, 8.35, 12.06], [8.16, 5.55, 13.29], [8.49, 8.54, 14.39], [6.88, 6.54, 15.5], [6.79, 9.49, 16.34], [8.38, 7.48, 17.37], [6.78, 5.47, 18.37], [6.76, 8.48, 19.34], [8.31, 6.47, 20.34], [8.29, 9.46, 21.32], [6.7, 7.48, 22.3], [5.11, 5.47, 23.3], [8.22, 8.48, 24.3], [2.57, 6.46, 10.8]], "top_of_the_easiest_route_A": [[-3.15, 9.43, 0.0], [-3.57, 6.48, 1.19], [-2.73, 6.48, 25.2], [0.0, 9.43, 0.0], [-0.42, 6.48, 1.19], [0.42, 6.48, 25.2], [1.58, 4.44, 0.0], [1.15, 1.5, 1.19], [2.0, 1.5, 25.2], [3.15, 9.43, 0.0], [2.73, 6.48, 1.19], [3.57, 6.48, 25.2], [6.3, 9.43, 0.0], [5.88, 6.48, 1.19], [6.72, 6.48, 25.2], [-1.92, 8.48, 2.1], [-1.96, 5.47, 3.09], [-3.55, 7.48, 4.09], [-1.99, 9.46, 5.07], [-2.0, 6.47, 6.05], [-3.6, 8.47, 7.06], [-3.62, 5.47, 8.04], [-2.05, 7.47, 9.02], [-0.54, 9.44, 10.04], [-3.7, 6.43, 10.96], [-2.18, 8.35, 12.04], [-1.08, 5.68, 13.36], [-1.07, 8.52, 14.43], [-2.54, 6.52, 15.58], [-2.69, 9.48, 16.37], [-1.06, 7.49, 17.39], [-2.67, 5.47, 18.39], [-2.7, 8.48, 19.34], [-1.14, 6.47, 20.34], [-1.16, 9.46, 21.32], [-2.75, 7.48, 22.3], [-4.34, 5.47, 23.3], [-1.23, 8.48, 24.3], [1.23, 8.48, 2.1], [1.19, 5.47, 3.09], [-0.4, 7.48, 4.1], [1.16, 9.46, 5.06], [1.15, 6.48, 6.06], [-0.45, 8.47, 7.06], [-0.46, 5.48, 8.05], [1.09, 7.47, 9.04], [2.59, 9.45, 10.04], [-0.44, 6.43, 10.99], [0.88, 8.4, 12.07], [1.68, 5.51, 13.23], [2.28, 8.49, 14.36], [0.52, 6.52, 15.39], [0.52, 9.48, 16.32], [2.07, 7.48, 17.35], [0.48, 5.49, 18.35], [0.46, 8.48, 19.33], [2.01, 6.47, 20.33], [1.99, 9.46, 21.33], [0.4, 7.48, 22.3], [-1.19, 5.47, 23.3], [1.92, 8.48, 24.3], [2.8, 3.5, 2.1], [2.77, 0.49, 3.09], [1.18, 2.5, 4.09], [2.74, 4.49, 5.07], [2.72, 1.49, 6.05], [1.13, 3.5, 7.05], [1.1, 0.49, 8.01], [2.68, 2.5, 8.99], [4.25, 4.49, 10.06], [0.98, 1.54, 10.81], [2.67, 3.45, 11.98], [4.3, 0.81, 13.48], [3.63, 3.47, 14.42], [2.14, 1.46, 15.46], [2.04, 4.49, 16.34], [3.63, 2.5, 17.4], [2.05, 0.49, 18.36], [2.02, 3.49, 19.33], [3.58, 1.49, 20.34], [3.56, 4.49, 21.32], [1.97, 2.5, 22.3], [0.38, 0.49, 23.3], [3.5, 3.5, 24.3], [4.38, 8.48, 2.1], [4.34, 5.47, 3.09], [2.76, 7.48, 4.1], [4.32, 9.46, 5.07], [4.3, 6.47, 6.06], [2.7, 8.47, 7.07], [2.69, 5.49, 8.06], [4.23, 7.48, 9.04], [5.79, 9.48, 10.07], [2.69, 6.48, 11.04], [4.03, 8.52, 12.03], [4.6, 5.52, 13.16], [5.41, 8.39, 14.33], [3.61, 6.48, 15.36], [3.71, 9.45, 16.36], [5.21, 7.47, 17.36], [3.61, 5.49, 18.34], [3.61, 8.47, 19.33], [5.16, 6.48, 20.33], [5.14, 9.46, 21.33], [3.55, 7.48, 22.3], [1.96, 5.47, 23.3], [5.07, 8.48, 24.3], [7.53, 8.48, 2.1], [7.5, 5.47, 3.09], [5.9, 7.48, 4.09], [7.47, 9.46, 5.07], [7.44, 6.47, 6.05], [5.84, 8.48, 7.06], [5.83, 5.49, 8.04], [7.37, 7.49, 9.0], [9.0, 9.48, 10.02], [5.77, 6.52, 10.99], [7.4, 8.52, 11.96], [7.32, 5.7, 13.0], [8.48, 8.35, 14.36], [6.75, 6.43, 15.4], [6.84, 9.44, 16.35], [8.35, 7.47, 17.38], [6.77, 5.48, 18.35], [6.76, 8.47, 19.33], [8.31, 6.48, 20.34], [8.29, 9.46, 21.32], [6.7, 7.48, 22.3], [5.11, 5.47, 23.3], [8.22, 8.48, 24.3], [1.94, 0.8, 12.95]]}, "run_times": ["search for forms and paths on the learned potential PET-MAD, 3 runs (129 to 131 atoms): 23 to 1,057 s each on 16 vCPUs (AMD EPYC).", "r²SCAN relaxations of forms, paths and saddles in the DFT code, 54 runs (127 to 131 atoms): 28 to 8,907 s each on 8 vCPUs (AMD EPYC, AMD EPYC 9755, Intel Xeon).", "search for forms and paths on the learned potential PET-MAD, 30 runs (127 to 131 atoms): 2 to 1,625 s each on 8 vCPUs (AMD EPYC, Intel Xeon).", "r²SCAN single point, with a search for lower electronic states, in the DFT code, 18 runs (127 to 131 atoms): 33 to 51 s each on one H200.", "PBEsol stresses of the perfect crystal, for its lattice, in the DFT code (1 atoms): 5 s on 16 vCPUs (AMD EPYC).", "PBEsol single point, with a search for lower electronic states, in the DFT code, 8 runs (127 to 131 atoms): 18 to 26 s each on one H200.", "RPBE stresses of the perfect crystal, for its lattice, in the DFT code (1 atoms): 4 s on 16 vCPUs (AMD EPYC).", "RPBE single point, with a search for lower electronic states, in the DFT code, 6 runs (127 to 131 atoms): 15 to 24 s each on one H200.", "r²SCAN single point, with a search for lower electronic states, in the DFT code, 8 runs (127 to 131 atoms): 32 to 46 s each on one H100.", "RPBE single point, with a search for lower electronic states, in the DFT code, 5 runs (127 to 131 atoms): 17 to 19 s each on one H100.", "r²SCAN single point, with a search for lower electronic states, in the DFT code, 2 runs (128 to 130 atoms): 265 to 606 s each on 16 vCPUs (AMD EPYC).", "PBEsol single point, with a search for lower electronic states, in the DFT code, 2 runs (128 to 130 atoms): 143 to 260 s each on 16 vCPUs (AMD EPYC).", "RPBE single point, with a search for lower electronic states, in the DFT code, 2 runs (128 to 130 atoms): 108 to 254 s each on 16 vCPUs (AMD EPYC).", "r²SCAN relaxations of forms, paths and saddles in the DFT code, 2 runs (129 atoms): 15 to 31 s each on one H100.", "PBEsol single point, with a search for lower electronic states, in the DFT code, 3 runs (129 atoms): 21 s each on one H100."]}